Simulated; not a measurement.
{"property": "segregation of a dopant, solute or vacancy to a planar fault", "host": "RuAl", "host_structure": "B2", "fault": "antiphase boundary on (1 1 2), with a shift of 1/2[1 1 -1]", "guest": "Fe on a site of Al", "series": ["Guests on sites of Al at the antiphase boundary on (1 1 2), with a shift of 1/2[1 1 -1] in B2 RuAl"], "definition": "A segregation energy is that of the cell with the guest at a site, less that with it at the reference, 11.6 Å from the fault's middle. A negative one means that the fault binds the guest. As the clean fault relaxed, its two sides moved 0.5 Å sideways from the ideal structure's.", "method": "r²SCAN, with plane waves and PAW, in a fixed periodic cell of 160 sites, in which the faults lie 24 Å apart and the guest 8.4 Å from its images. The learned potential PET-MAD, which knows no charge, relaxed 15 starts, with the guest or its neighbours pushed off each site. r²SCAN relaxed every atom, from each ideal site, keeping each start's symmetry. The plane waves faded out smoothly about a cutoff of 510 eV, with Gaussian smearing of 0.2 eV, and energies are taken to zero width. It was relaxed on 3×3×1 k-points, and its energy is on 9×7×2. The DFT code's search for lower electronic states ran on each final structure, on the coarser mesh, and included magnetic ones. PBEsol and RPBE repeated the main sites as single points on r²SCAN's structures, at 390 and 390 eV. The structures were scaled by 0.998 for PBEsol and 1.013 for RPBE, which brings the pure host to that functional's own volume. There is no spin–orbit coupling, and no vibration or temperature. Neighbours are listed out to 3.15 Å, or to 1.22 times the nearest one's distance if that is more.", "known_errors": "These segregation energies haven't been checked against measurements. Wider or longer cells, or denser k-meshes, moved the energies of ten substitutional solutes in nonmagnetic elemental metals by 0.005 eV (5%) on average, and at most by 0.02. Larger cells weren't tried in compounds. A search with three times the starts and no symmetry changed one of 13 cases drawn at random, none of them an interstitial, by over 0.01 eV. That was Ni in TiN, by 0.06, which can leave its site in several directions. A metal's expansion is an estimate, corrected by the finer mesh's stress and a guessed stiffness, and can differ by 0.05 Å from its relaxed structure's.", "segregation_energy_on_the_site_nearest_the_fault's_middle_eV": {"r2SCAN": -0.205, "PBEsol": -0.295, "RPBE": -0.212}, "agreement": "The methods agree on the sign. They span 0.09, or 38% of their mean size.", "sites": [{"height_ang": -0.69, "segregation_energy_eV": {"r2SCAN": -0.205, "PBEsol": -0.295, "RPBE": -0.212}, "r2SCAN": {"without_the_guest": {"neighbours_ang": "1 Ru at 2.486, 2 Ru at 2.511, 1 Ru at 2.580, 1 Ru at 2.591, 2 Al at 2.611, 1 Ru at 2.814, 3 Al at 2.938, 1 Al at 2.968", "bader_charge_e": 1.97}, "neighbours_ang": "2 Ru at 2.517, 1 Ru at 2.526, 2 Ru at 2.540, 2 Al at 2.552, 1 Al at 2.833, 1 Ru at 2.881, 2 Al at 2.996, 1 Al at 3.003", "move_off_the_site_ang": 0.11, "bader_charge_e": 0.15, "moment_muB": 2.81, "segregation_on_the_coarser_mesh_eV": -0.22}}, {"height_ang": -1.89, "segregation_energy_eV": {"r2SCAN": 0.087, "PBEsol": 0.085, "RPBE": 0.095}, "r2SCAN": {"without_the_guest": {"neighbours_ang": "2 Ru at 2.516, 1 Ru at 2.557, 1 Ru at 2.589, 1 Ru at 2.594, 2 Ru at 2.650, 1 Al at 2.876, 1 Ru at 2.903, 2 Al at 2.937, 1 Al at 2.968, 2 Al at 3.023", "bader_charge_e": 2.05}, "neighbours_ang": "2 Ru at 2.536, 1 Ru at 2.557, 1 Ru at 2.568, 1 Ru at 2.579, 2 Ru at 2.602, 1 Al at 2.850, 1 Ru at 2.863, 2 Al at 2.896, 1 Al at 2.941, 2 Al at 3.070", "move_off_the_site_ang": 0.08, "bader_charge_e": 0.48, "moment_muB": 2.93, "segregation_on_the_coarser_mesh_eV": 0.063}}, {"height_ang": -3.09, "segregation_energy_eV": {"r2SCAN": 0.153}, "r2SCAN": {"without_the_guest": {"neighbours_ang": "1 Ru at 2.551, 2 Ru at 2.568, 1 Ru at 2.580, 1 Ru at 2.589, 1 Ru at 2.643, 2 Ru at 2.648, 1 Al at 2.940, 1 Al at 2.945, 2 Al at 2.952, 2 Al at 3.023", "bader_charge_e": 2.1}, "neighbours_ang": "1 Ru at 2.526, 2 Ru at 2.541, 1 Ru at 2.563, 1 Ru at 2.577, 1 Ru at 2.620, 2 Ru at 2.640, 1 Al at 2.939, 1 Al at 2.955, 2 Al at 2.963, 2 Al at 3.022", "move_off_the_site_ang": 0.01, "bader_charge_e": 0.55, "moment_muB": 2.95, "segregation_on_the_coarser_mesh_eV": 0.122}}, {"height_ang": -10.35, "segregation_energy_eV": {"r2SCAN": -0.012}, "r2SCAN": {"without_the_guest": {"neighbours_ang": "8 Ru at 2.583, 3 Al at 2.982, 3 Al at 2.985", "bader_charge_e": 2.12}, "neighbours_ang": "7 Ru at 2.558, 1 Ru at 2.562, 2 Al at 2.986, 4 Al at 2.992", "move_off_the_site_ang": 0.0, "bader_charge_e": 0.53, "moment_muB": 2.79, "segregation_on_the_coarser_mesh_eV": -0.02}}, {"height_ang": -11.57, "role": "the reference", "stands_at_eV": 0.0, "r2SCAN": {"without_the_guest": {"neighbours_ang": "8 Ru at 2.583, 5 Al at 2.982, 1 Al at 2.985", "bader_charge_e": 2.12}, "neighbours_ang": "8 Ru at 2.559, 2 Al at 2.986, 4 Al at 2.992", "move_off_the_site_ang": 0.0, "bader_charge_e": 0.54, "moment_muB": 2.8}}], "relaxation_volume_at_the_reference_from_the_cell's_pressure_r2SCAN_ang3": -1.0, "clean_fault_r2SCAN": {"energy_mJ_per_m2": 942, "expansion_along_the_normal_ang": 0.1, "volume_for_each_site_ang3": 13.33}, "perfect_crystal_r2SCAN": {"space_group": "Pm-3m (221)", "unstrained_cell_to_which_the_indices_refer": {"a_ang": 2.983, "b_ang": 2.983, "c_ang": 2.983, "alpha": 90.0, "beta": 90.0, "gamma": 90.0}, "bulk_modulus_at_fixed_shape_and_sites_GPa": 220}, "structures_r2SCAN": {"about": "The atoms are those nearest the guest, in Å from it, with z along the fault's normal.", "cell_ang": [[8.438, 0.0, 0.0], [0.0, 10.334, 0.0], [0.0, -1.344, 24.459]], "at_a_height_of_-0.69_ang": ["Fe 0.000 0.000 0.000", "Ru 2.083 -0.887 -1.099", "Ru -2.083 -0.887 -1.099", "Ru 0.000 0.890 -2.364", "Ru 0.000 -2.539 -0.011", "Ru 0.000 2.540 0.046", "Al 2.068 0.546 1.393", "Al -2.068 0.546 1.393", "Al 0.000 -1.124 2.600", "Ru 0.000 1.474 2.476", "Al 2.114 1.699 -1.274", "Al -2.114 1.699 -1.274", "Al 0.000 -1.675 -2.493", "Ru 2.102 -2.038 1.284", "Ru -2.102 -2.038 1.284", "Ru 2.108 3.101 1.318", "Ru -2.108 3.101 1.318", "Al 2.109 0.055 -3.647", "Al -2.109 0.055 -3.647", "Al 4.219 0.028 -0.070", "Al 2.116 -3.473 -1.291", "Al -2.116 -3.473 -1.291", "Al 0.000 3.495 -2.469", "Ru 2.108 -0.347 3.733", "Ru -2.108 -0.347 3.733", "Ru 0.000 -3.714 2.402"], "at_the_reference": ["Fe 0.000 0.000 0.000", "Ru 0.000 2.557 0.000", "Ru 0.000 -2.558 0.002", "Ru -2.090 0.853 1.206", "Ru 0.000 -0.854 2.413", "Ru -2.089 -0.852 -1.207", "Ru 2.090 0.853 1.206", "Ru 2.089 -0.852 -1.207", "Ru 0.000 0.854 -2.414", "Al 0.000 -1.725 -2.436", "Al 0.000 1.724 2.438", "Al -2.117 -1.726 1.218", "Al 2.117 -1.726 1.218", "Al -2.116 1.728 -1.220", "Al 2.116 1.728 -1.220", "Al -2.109 0.003 3.648", "Al 2.109 0.003 3.648", "Al 0.000 3.443 -2.431", "Al -2.108 -3.442 -1.217", "Al 2.108 -3.442 -1.217", "Al -2.108 3.443 1.214", "Al 2.108 3.443 1.214", "Al -2.109 0.002 -3.652", "Al 0.000 -3.444 2.433", "Al 2.109 0.002 -3.652", "Al 4.219 -0.002 -0.001"]}, "run_times": ["r²SCAN relaxation of the perfect crystal, in the DFT code (2 atoms): 15 s on 8 vCPUs (AMD EPYC).", "a search of a boundary's structures on the learned potential PET-MAD (40 atoms): 31 s on 16 vCPUs (Intel Xeon).", "r²SCAN relaxation of a fault, with single points of it and of the perfect crystal, in the DFT code (40 atoms): 887 s on 16 vCPUs (AMD EPYC).", "a search of a guest's sites and forms on the learned potential PET-MAD (160 atoms): 67 s on 16 vCPUs (AMD EPYC).", "r²SCAN runs of the wide cell without a guest, in the DFT code, 2 runs (160 atoms): 165 to 278 s each on 16 vCPUs (AMD EPYC).", "r²SCAN relaxation and single point of a guest at one site, in the DFT code, 5 runs (160 atoms): 818 to 2,841 s each on 32 vCPUs (AMD EPYC, AMD EPYC 9755, Intel Xeon).", "PBEsol search for the perfect crystal's volume, in the DFT code (2 atoms): 6 s on 8 vCPUs (AMD EPYC).", "PBEsol single points on r²SCAN's structures, in the DFT code, 3 runs (160 atoms): 28 to 29 s each on one H100.", "RPBE search for the perfect crystal's volume, in the DFT code (2 atoms): 9 s on 8 vCPUs (AMD EPYC).", "RPBE single points on r²SCAN's structures, in the DFT code, 3 runs (160 atoms): 30 to 31 s each on one H100."]}